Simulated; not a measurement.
{"formula": "Zr2At3Br3", "space_group": "P-62m", "property": "band gap", "method": {"name": "HSE06, without phonons or spin–orbit coupling, but for the values that name the coupling", "program": "dft", "known_error": "In our tests on 27 semiconductors to which it gave under 1 eV, HSE06 missed the measured gap by 0.2 eV on average."}, "notes": ["The change that spin–orbit coupling makes to the gap is from HSE06 made self-consistent with it.", "The remaining notes are on the crystal's structure and ground state.", "Nearly all the compounds of At from which the hull is built are copies of like elements' compounds, so a missing competing phase is likelier than usual.", "Spin–orbit coupling, left out unless a result names it, is strong in At. In our r²SCAN tests it raised four astatides' formation energies by 0.2 eV per At atom, lowered KAtF₄'s by as much, and narrowed the astatides' gaps by up to 0.9 eV."], "structure": {"cell": {"a": 7.294, "c": 6.465}, "sites": [["Zr", "2e", 0, 0, 0.2683], ["At", "3f", 0.339, 0, 0], ["Br", "3g", 0.6939, 0, 0.5]], "relaxed_in": "r²SCAN+rVV10", "starting_structure": "a guess, made by putting other elements into another crystal's structure, with its cell estimated from like compounds, by learned potentials and a fit to DFT's volumes"}, "values": {"band_gap_eV": 0.79, "gap_type": "indirect", "valence_top_at": "H", "conduction_bottom_at": "M", "least_direct_gap_eV": 1.08, "least_direct_gap_at": "L", "band_gap_with_spin_orbit_eV": 0.75, "least_direct_gap_with_spin_orbit_eV": 1.03}, "ground_state": {"method": "r²SCAN+rVV10", "program": "dft", "energy_above_hull_meV_per_atom": 15, "band_gap_eV": 0.24, "band_gap_with_spin_orbit_eV": 0.2, "magnetic_order": "none"}, "notes_on_the_results": {"notes": ["The coupling changes the ground state's gap by at most a third, and on average narrows its direct gaps by under a third of the least one, so the bands are taken not to be inverted by it."]}, "run_times": {"this_property": ["HSE06 single point with band energies, 3 runs (8 atoms): from 60 s (3×3×3 k-mesh, bands at 5 k-points) to 2.7 min (80 k-points, bands at 5 k-points) on 16 vCPUs (Intel Xeon), summing to 4.8 min.", "HSE06+SOC single point with band energies (8 atoms, 36 k-points, bands at 2 k-points): 3.4 min on 32 vCPUs (Intel Xeon).", "Together these used 3.1 vCPU-hours."]}}